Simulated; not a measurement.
{"formula": "Ba4Ga(CN2)N3", "space_group": "P2_1/c", "property": "band gap", "method": {"name": "HSE06, without phonons or spin–orbit coupling, but for the values that name the coupling", "program": "dft", "known_error": "In our tests on 150 semiconductors to which it gave 1 to 4 eV, HSE06 missed the measured gap by 0.3 eV on average, and was up to about 1 eV too narrow in ionic ones."}, "notes": ["HSE06's band edges were sought on its k-mesh, at points where the ground state's bands lie at or near their edges, and where its own levels pointed to a narrower gap. So a place that symmetry doesn't fix is usually taken from those bands, and is only rough.", "Coordinates of k are in the reciprocal axes of the conventional cell."], "structure": {"cell": {"a": 14.067, "b": 7.936, "c": 7.853, "beta": 98.07}, "sites": [["Ba", "4e", 0.0362, 0.2512, 0.4946], ["Ba", "4e", 0.172, 0.5539, 0.782], ["Ba", "4e", 0.3308, 0.1645, 0.6602], ["Ba", "4e", 0.3595, 0.6781, 0.5155], ["Ga", "4e", 0.1493, 0.5209, 0.29], ["C", "4e", 0.4495, 0.0477, 0.298], ["N", "4e", 0.0143, 0.5202, 0.2675], ["N", "4e", 0.2209, 0.6474, 0.1454], ["N", "4e", 0.2231, 0.1317, 0.9455], ["N", "4e", 0.3765, 0.5017, 0.8534], ["N", "4e", 0.4836, 0.6015, 0.2712]], "relaxed_in": "r²SCAN", "starting_structure": "a guess, made by putting other elements into another crystal's structure, and relaxing or resizing it with learned potentials"}, "values": {"band_gap_eV": 2.53, "gap_type": "indirect, but nearly direct", "valence_top_at": "zone-boundary point k = (0.5, 0, 0)", "conduction_bottom_at": "near k = (0, 0.09, 0)", "least_direct_gap_eV": 2.56, "least_direct_gap_at": "near k = (0, 0.09, 0)", "band_gap_with_spin_orbit_eV": 2.52}, "ground_state": {"method": "r²SCAN", "program": "dft", "energy_above_hull_meV_per_atom": 0, "band_gap_eV": 1.88, "magnetic_order": "none"}, "notes_on_the_results": {"notes": ["At their nearest, the two edges' k-points lie 0.24 Å⁻¹ apart.", "The gap with spin–orbit coupling is HSE06's, less the 0.01 eV that the coupling takes from the gap in r²SCAN on this structure."]}, "run_times": {"this_property": ["HSE06 single point with band energies (44 atoms, 12 k-points, bands at 8 k-points): 55 s on 32 vCPUs (AMD EPYC).", "r²SCAN+SOC single point with band energies (44 atoms, 12 k-points, with a search for the band edges over many further k-points): 59 s on 16 vCPUs (AMD EPYC).", "Together these used 45 vCPU-minutes.", "Of these, the runs added for a study of the band edges with spin–orbit coupling (methods run: r²SCAN+SOC) used 16 vCPU-minutes.", "A calculation may also rest on runs that weren't added for it."]}}